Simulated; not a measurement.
{"material": "P6/mmm MgB₂(10-10) on F-43m BAs(110)", "family": "metals on semiconductors and insulators", "design": {"substrate": "BAs", "film": "MgB2", "fit": 1}, "method": "One abrupt interface between two stoichiometric slabs in vacuum, at 0 K, with the film strained to the substrate. Indices are on the axes of each space group's standard setting. Each crystal was relaxed beforehand in r²SCAN+rVV10 in VASP. The learned potential PET-MAD ranked its faces and endings, and with D3 chose the arrangement, and but for magnetic metals and some other magnets set the film's thinning and inner displacements and each slab's far face, which DFT holds as they are. r²SCAN+rVV10 in our DFT code (PAW, 480 eV, dipole correction) relaxed up to 6 Å on each side of the interface, and the same atoms of each slab alone, for up to three pairs of endings. The values are those of the pair with the highest work of separation less the cost of its two cuts, which is the potential's less what the bare slabs gain in DFT. Band edges are those of the unstrained bulk crystals in HSE06, plus any spin–orbit shift from r²SCAN in VASP, lined up by the atoms' potentials in each slab's middle, and followed to the interface along any field there.", "check_against_measurements": {"summary": "The barriers were compared with published measurements on 249 pairs, whatever face was measured and with a pair's two barriers related by its measured gap, and were 0.45 eV off for electrons and 0.53 for holes (root mean square), with the largest misses on wide gaps. Their differences between two substrates under one metal beat predicting none, though for electrons only narrowly without the gaps of over 5 eV, but those between two metals on one substrate didn't: they were 0.44 eV off against 0.38, though 70% of those measured at 0.2 eV or more had the right sign. The works were compared with those of 62 pairs, mostly from liquid drops on ceramics or glass and then raised by 28% (the median by which the solid metals' calculated surface energies exceed their liquids' measured surface tensions), and were 0.76 J/m² too high on average, most of all on nitrides, SiC and diamond, and their differences were worse than predicting none (1.04 against 0.54 J/m²). The dipole is unchecked. Where two metals' barriers were calculated to differ by 0.65 eV or more, the measured difference was typically a third of that, so a ranking of metals is the calculation's, and may not hold in real contacts. The 25 electron barriers that were calculated at 0.6 eV or less, with 1.5 eV or more for holes, were 0.5 eV too low on average. About a fifth of the library was added after this comparison: most of its magnets, ordered alloys and semimetals, every crystal of over 24 atoms, and those with Pr, Nd or a noble gas. Eleven electron barriers with those metals, seven of them Cr's, were then 0.77 eV off, or 0.43 without Cr on BN, which was 2.2 eV too low. Three more were stopped unfinished.", "properties": {"electron barrier": {"bar": "missed, with an error in a change of substrate of 0.63 eV, against a bar of 0.40 and 1.31 for predicting no change", "least_change_taken_as_resolved": "0.65 eV"}, "hole barrier": {"bar": "missed, with an error in a change of substrate of 0.80 eV, against a bar of 0.40 and 1.71 for predicting no change", "least_change_taken_as_resolved": "0.8 eV"}}, "failed": {"a barrier's change between two metals on one substrate": "an error of 0.44 eV, against a bar of 0.40 and 0.38 for predicting no change", "work of separation": "an error in a change of 1.04 J/m², against a bar of 0.45 and 0.54 for predicting no change"}}, "known_limit": "Against measurements of liquid metals on crystals with a gap, this method's works of separation did worse than predicting no change. They are those of ideal, clean faces, and can be many times the measured ones, above all on diamond, SiC and nitrides. Our DFT code often warns that a k-mesh, which is shifted off Γ, lacks the crystal's symmetry. For 107 bulk crystals with that warning, the HSE06 gaps were within 0.1 eV of VASP's. Its effect on the slabs is untested.", "warnings": ["Nothing tests how far the two crystals would react in time, or whether this interface could be grown. Other faces, endings or oxygen contents can give very different values."], "caution": "Some of these results are doubtful; see the notes after them.", "substrate": {"formula": "BAs", "space_group": "F-43m", "lattice_lengths_A": [4.78, 4.78, 4.78], "face": "(110)", "cells_in_the_ending": 1, "outer_planes_before_relaxing": "BAs, BAs at 1.7 Å", "on_the_relaxed_bare_face": "each element's outermost atom lies at a depth of 0.0 Å for As and 0.5 Å for B", "hse06_gap_eV": 1.75, "r2scan_rvv10_gap_without_spin_orbit_coupling_eV": 1.34, "spin_orbit_coupling_included": true, "bare_ionisation_energy_eV": 5.45, "bare_electron_affinity_eV": 3.69}, "film": {"formula": "MgB2", "space_group": "P6/mmm", "lattice_lengths_A": [3.068, 3.068, 3.491], "face": "(10-10)", "cells_in_the_ending": 1, "outer_planes_before_relaxing": "B, B at 0.9 Å, Mg at 1.8 Å, B at 2.7 Å", "on_the_relaxed_bare_face": "each element's outermost atom lies at a depth of 0.0 Å for B and 1.5 Å for Mg", "note": "The lattice lengths are the unstrained crystal's, and the bare levels the strained film's.", "bare_work_function_eV": 4.6}, "fit": "6 cells of MgB₂(10-10) on 4 of BAs(110), with [0001] along [1-10], in 64.6 Å² and 202 atoms; the film is strained by +3.9% and −3.2% in the plane and −0.2% along its normal", "values": {"electron_barrier_eV": 1.35, "hole_barrier_eV": 0.4, "work_of_separation_J_per_m2": 2.1, "shortest_distance_across_A": 1.66, "interface_dipole_eV": -0.45}, "standard_errors": {}, "definitions": {"electron_barrier_eV": "The substrate's conduction edge less the Fermi level.", "hole_barrier_eV": "The Fermi level less the substrate's valence edge.", "work_of_separation_J_per_m2": "The energy to part the interface into two relaxed slabs, with the film still strained.", "shortest_distance_across_A": "The shortest distance between an atom of the substrate and one of the film.", "interface_dipole_eV": "How far joining raises the film's levels against the substrate's, from where a common vacuum level puts them."}, "search": ["the learned potential PET-MAD, with D3's dispersion, relaxed 32 placings of 2 pairs of endings, and has a work of separation of 2.46 J/m² for this one", "BAs ends, before relaxing and in one cell of its face, in BAs, BAs at 1.7 Å", "MgB₂ ends, before relaxing and in one cell of its face, in B, B at 0.9 Å, Mg at 1.8 Å, B at 2.7 Å"], "other_endings": ["in the same DFT with MgB₂ ending in Mg, B at 0.9 Å, B at 1.8 Å, Mg at 2.7 Å, which ranks 0.93 J/m² behind: electron barrier 1.30 eV, hole barrier 0.45 eV, dipole −1.34 eV and work of separation 1.18 J/m², with a bare work function of 3.65 eV for MgB₂ and Mg–B nearest across (its joined cell's furthest atom, of Mg, moved 0.26 Å; less sure, for states deep in a bare slab's gap)"], "bonding": "shortest distance across 1.66 Å (B–B, the film's atom first); contacts within 1.17 times their covalent radii and 0.7 Å of both atoms' shortest: B–B 12.4 per nm² at 1.66–1.94 Å, B–As 9.3 per nm² at 2.06–2.20 Å", "structure": {"cell_A": [[6.761, 0.0, 0.0], [0.0, 9.561, 0.0], [0.0, 0.0, 50.4]], "symbols": "B As B As B As B As B As B As B As B As B As B As B As B As B As B As B As B As B As B As B As B As B As B As B As B As B As B As B As B As B As B As B As B As B As B As B As B As B As B As B As B As B As B As B As B As B As B As B As B As B As B As B As B As B As B As B As B As Mg B B Mg B B Mg B B Mg B B Mg B B Mg B B Mg B B Mg B B Mg B B Mg B B Mg B B Mg B B Mg B B Mg B B Mg B B Mg B B Mg B B Mg B B Mg B B Mg B B Mg B B Mg B B Mg B B Mg B B Mg B B Mg B B Mg B B Mg B B Mg B B Mg B B", "substrate_atoms": 112, "positions_from_the_learned_potential_A": [[1.69, 2.12, 7.89], [6.76, 1.12, 7.36], [6.76, 4.78, 9.19], [1.69, 3.61, 9.2], [1.69, 2.38, 10.91], [0.0, 1.19, 10.89], [0.0, 0.0, 12.58], [1.69, 3.59, 12.58], [1.69, 2.39, 14.27], [0.0, 1.2, 14.27], [0.0, 0.0, 15.96], [1.69, 3.59, 15.96], [1.69, 2.39, 17.65], [0.0, 1.2, 17.65], [0.0, 4.78, 19.34], [1.69, 3.59, 19.34], [1.69, 2.39, 21.03], [0.0, 1.2, 21.03], [0.0, 0.0, 22.72], [1.69, 3.59, 22.72], [1.69, 2.39, 24.41], [0.0, 1.2, 24.41], [6.75, 0.02, 26.09], [1.7, 3.57, 26.1], [1.66, 2.41, 27.8], [0.01, 1.19, 27.81], [0.17, 9.46, 29.4], [1.47, 3.67, 29.49], [1.69, 6.9, 7.89], [6.76, 5.9, 7.36], [6.76, 9.56, 9.19], [1.69, 8.39, 9.2], [1.69, 7.16, 10.91], [0.0, 5.97, 10.89], [0.0, 4.78, 12.58], [1.69, 8.37, 12.58], [1.69, 7.17, 14.27], [0.0, 5.98, 14.27], [0.0, 4.78, 15.96], [1.69, 8.37, 15.96], [1.69, 7.17, 17.65], [0.0, 5.98, 17.65], [0.0, 9.56, 19.34], [1.69, 8.37, 19.34], [1.69, 7.17, 21.03], [0.0, 5.98, 21.03], [0.0, 4.78, 22.72], [1.69, 8.37, 22.72], [1.69, 7.17, 24.41], [0.0, 5.98, 24.41], [0.01, 4.74, 26.11], [1.68, 8.38, 26.07], [1.7, 7.11, 27.66], [6.75, 5.97, 27.8], [0.15, 5.35, 29.84], [1.91, 8.2, 29.34], [5.07, 2.12, 7.89], [3.38, 1.12, 7.36], [3.38, 4.78, 9.19], [5.07, 3.61, 9.2], [5.07, 2.38, 10.91], [3.38, 1.19, 10.89], [3.38, 0.0, 12.58], [5.07, 3.59, 12.58], [5.07, 2.39, 14.27], [3.38, 1.2, 14.27], [3.38, 0.0, 15.96], [5.07, 3.59, 15.96], [5.07, 2.39, 17.65], [3.38, 1.2, 17.65], [3.38, 4.78, 19.34], [5.07, 3.59, 19.34], [5.07, 2.39, 21.03], [3.38, 1.2, 21.03], [3.38, 0.0, 22.72], [5.07, 3.59, 22.72], [5.07, 2.39, 24.41], [3.38, 1.2, 24.41], [3.37, 0.02, 26.09], [5.08, 3.57, 26.1], [5.04, 2.41, 27.8], [3.39, 1.19, 27.81], [3.55, 9.46, 29.4], [4.85, 3.67, 29.49], [5.07, 6.9, 7.89], [3.38, 5.9, 7.36], [3.38, 9.56, 9.19], [5.07, 8.39, 9.2], [5.07, 7.16, 10.91], [3.38, 5.97, 10.89], [3.38, 4.78, 12.58], [5.07, 8.37, 12.58], [5.07, 7.17, 14.27], [3.38, 5.98, 14.27], [3.38, 4.78, 15.96], [5.07, 8.37, 15.96], [5.07, 7.17, 17.65], [3.38, 5.98, 17.65], [3.38, 9.56, 19.34], [5.07, 8.37, 19.34], [5.07, 7.17, 21.03], [3.38, 5.98, 21.03], [3.38, 4.78, 22.72], [5.07, 8.37, 22.72], [5.07, 7.17, 24.41], [3.38, 5.98, 24.41], [3.39, 4.74, 26.11], [5.06, 8.38, 26.07], [5.08, 7.11, 27.66], [3.37, 5.97, 27.8], [3.53, 5.35, 29.84], [5.29, 8.2, 29.34], [4.81, 6.87, 43.04], [6.5, 8.46, 42.11], [6.5, 6.87, 41.33], [4.81, 8.46, 40.4], [6.5, 6.87, 39.54], [6.5, 5.27, 38.67], [4.81, 6.87, 37.8], [6.5, 8.46, 36.92], [6.5, 6.86, 36.03], [4.81, 8.45, 35.19], [6.49, 6.85, 34.29], [6.5, 5.29, 33.35], [4.77, 6.89, 32.53], [6.52, 8.48, 31.76], [6.35, 6.92, 30.77], [1.43, 6.87, 43.04], [3.12, 8.46, 42.11], [3.12, 6.87, 41.33], [1.43, 8.46, 40.4], [3.12, 6.87, 39.54], [3.12, 5.27, 38.67], [1.43, 6.87, 37.8], [3.12, 8.46, 36.92], [3.12, 6.86, 36.03], [1.43, 8.45, 35.19], [3.11, 6.85, 34.29], [3.12, 5.29, 33.35], [1.39, 6.89, 32.53], [3.14, 8.48, 31.76], [2.97, 6.92, 30.77], [4.81, 0.5, 43.04], [6.5, 2.09, 42.11], [6.5, 0.49, 41.33], [4.81, 2.09, 40.4], [6.5, 0.49, 39.54], [6.5, 8.46, 38.67], [4.81, 0.49, 37.8], [6.5, 2.08, 36.92], [6.5, 0.49, 36.03], [4.82, 2.09, 35.16], [6.51, 0.49, 34.31], [6.5, 8.44, 33.46], [4.85, 0.48, 32.59], [6.52, 2.02, 31.66], [6.6, 0.48, 30.92], [1.43, 0.5, 43.04], [3.12, 2.09, 42.11], [3.12, 0.49, 41.33], [1.43, 2.09, 40.4], [3.12, 0.49, 39.54], [3.12, 8.46, 38.67], [1.43, 0.49, 37.8], [3.12, 2.08, 36.92], [3.12, 0.49, 36.03], [1.44, 2.09, 35.16], [3.13, 0.49, 34.31], [3.12, 8.44, 33.46], [1.47, 0.48, 32.59], [3.14, 2.02, 31.66], [3.22, 0.48, 30.92], [4.81, 3.68, 43.04], [6.5, 5.27, 42.11], [6.5, 3.68, 41.33], [4.81, 5.27, 40.4], [6.5, 3.68, 39.54], [6.5, 2.09, 38.67], [4.81, 3.68, 37.8], [6.5, 5.27, 36.92], [6.5, 3.68, 36.03], [4.81, 5.27, 35.15], [6.51, 3.68, 34.26], [6.51, 2.1, 33.4], [4.8, 3.66, 32.53], [6.42, 5.33, 31.56], [6.46, 3.66, 30.72], [1.43, 3.68, 43.04], [3.12, 5.27, 42.11], [3.12, 3.68, 41.33], [1.43, 5.27, 40.4], [3.12, 3.68, 39.54], [3.12, 2.09, 38.67], [1.43, 3.68, 37.8], [3.12, 5.27, 36.92], [3.12, 3.68, 36.03], [1.43, 5.27, 35.15], [3.13, 3.68, 34.26], [3.13, 2.1, 33.4], [1.42, 3.66, 32.53], [3.04, 5.33, 31.56], [3.08, 3.66, 30.72]], "relaxed_positions_A": [[1.69, 2.12, 7.89], [6.76, 1.12, 7.36], [6.76, 4.78, 9.19], [1.69, 3.61, 9.2], [1.69, 2.38, 10.91], [0.0, 1.19, 10.89], [0.0, 0.0, 12.58], [1.69, 3.59, 12.58], [1.69, 2.39, 14.27], [0.0, 1.2, 14.27], [0.0, 0.0, 15.96], [1.69, 3.59, 15.96], [1.69, 2.39, 17.65], [0.0, 1.2, 17.65], [0.0, 4.78, 19.34], [1.69, 3.59, 19.34], [1.69, 2.39, 21.03], [0.0, 1.2, 21.03], [0.0, 0.0, 22.72], [1.69, 3.59, 22.72], [1.69, 2.39, 24.41], [0.0, 1.2, 24.41], [6.77, 0.03, 26.1], [1.71, 3.57, 26.1], [1.74, 2.41, 27.81], [0.06, 1.2, 27.82], [0.1, 9.49, 29.43], [1.62, 3.69, 29.51], [1.69, 6.9, 7.89], [6.76, 5.9, 7.36], [6.76, 9.56, 9.19], [1.69, 8.39, 9.2], [1.69, 7.16, 10.91], [0.0, 5.97, 10.89], [0.0, 4.78, 12.58], [1.69, 8.37, 12.58], [1.69, 7.17, 14.27], [0.0, 5.98, 14.27], [0.0, 4.78, 15.96], [1.69, 8.37, 15.96], [1.69, 7.17, 17.65], [0.0, 5.98, 17.65], [0.0, 9.56, 19.34], [1.69, 8.37, 19.34], [1.69, 7.17, 21.03], [0.0, 5.98, 21.03], [0.0, 4.78, 22.72], [1.69, 8.37, 22.72], [1.69, 7.17, 24.41], [0.0, 5.98, 24.41], [0.01, 4.74, 26.12], [1.7, 8.38, 26.07], [1.7, 7.12, 27.67], [6.76, 5.97, 27.81], [-0.56, 5.42, 29.96], [1.83, 8.24, 29.33], [5.07, 2.12, 7.89], [3.38, 1.12, 7.36], [3.38, 4.78, 9.19], [5.07, 3.61, 9.2], [5.07, 2.38, 10.91], [3.38, 1.19, 10.89], [3.38, 0.0, 12.58], [5.07, 3.59, 12.58], [5.07, 2.39, 14.27], [3.38, 1.2, 14.27], [3.38, 0.0, 15.96], [5.07, 3.59, 15.96], [5.07, 2.39, 17.65], [3.38, 1.2, 17.65], [3.38, 4.78, 19.34], [5.07, 3.59, 19.34], [5.07, 2.39, 21.03], [3.38, 1.2, 21.03], [3.38, 0.0, 22.72], [5.07, 3.59, 22.72], [5.07, 2.39, 24.41], [3.38, 1.2, 24.41], [3.39, 0.03, 26.1], [5.09, 3.57, 26.1], [5.12, 2.41, 27.81], [3.44, 1.2, 27.82], [3.48, 9.49, 29.43], [5.0, 3.69, 29.51], [5.07, 6.9, 7.89], [3.38, 5.9, 7.36], [3.38, 9.56, 9.19], [5.07, 8.39, 9.2], [5.07, 7.16, 10.91], [3.38, 5.97, 10.89], [3.38, 4.78, 12.58], [5.07, 8.37, 12.58], [5.07, 7.17, 14.27], [3.38, 5.98, 14.27], [3.38, 4.78, 15.96], [5.07, 8.37, 15.96], [5.07, 7.17, 17.65], [3.38, 5.98, 17.65], [3.38, 9.56, 19.34], [5.07, 8.37, 19.34], [5.07, 7.17, 21.03], [3.38, 5.98, 21.03], [3.38, 4.78, 22.72], [5.07, 8.37, 22.72], [5.07, 7.17, 24.41], [3.38, 5.98, 24.41], [3.39, 4.74, 26.12], [5.08, 8.38, 26.07], [5.08, 7.12, 27.67], [3.38, 5.97, 27.81], [2.82, 5.42, 29.96], [5.21, 8.24, 29.33], [4.78, 6.88, 43.18], [6.47, 8.47, 42.26], [6.47, 6.88, 41.47], [4.78, 8.47, 40.54], [6.47, 6.88, 39.68], [6.47, 5.28, 38.82], [4.78, 6.88, 37.94], [6.47, 8.47, 37.06], [6.47, 6.88, 36.17], [4.77, 8.47, 35.3], [6.44, 6.87, 34.41], [6.47, 5.3, 33.46], [4.7, 6.9, 32.67], [6.42, 8.47, 31.85], [6.15, 6.95, 30.83], [1.39, 6.88, 43.18], [3.09, 8.47, 42.26], [3.08, 6.88, 41.47], [1.4, 8.47, 40.54], [3.09, 6.88, 39.68], [3.08, 5.28, 38.82], [1.4, 6.88, 37.94], [3.08, 8.47, 37.06], [3.09, 6.88, 36.17], [1.39, 8.47, 35.3], [3.06, 6.87, 34.41], [3.09, 5.3, 33.46], [1.32, 6.9, 32.67], [3.04, 8.47, 31.85], [2.77, 6.95, 30.83], [4.78, 0.51, 43.18], [6.47, 2.1, 42.26], [6.47, 0.51, 41.47], [4.78, 2.1, 40.54], [6.47, 0.51, 39.68], [6.47, 8.47, 38.82], [4.78, 0.51, 37.94], [6.47, 2.1, 37.06], [6.47, 0.5, 36.17], [4.78, 2.09, 35.28], [6.48, 0.49, 34.41], [6.45, 8.45, 33.55], [4.82, 0.5, 32.67], [6.54, 2.03, 31.75], [6.57, 0.47, 30.98], [1.39, 0.51, 43.18], [3.09, 2.1, 42.26], [3.08, 0.51, 41.47], [1.4, 2.1, 40.54], [3.09, 0.51, 39.68], [3.08, 8.47, 38.82], [1.4, 0.51, 37.94], [3.08, 2.1, 37.06], [3.09, 0.5, 36.17], [1.4, 2.09, 35.28], [3.1, 0.49, 34.41], [3.07, 8.45, 33.55], [1.44, 0.5, 32.67], [3.16, 2.03, 31.75], [3.19, 0.47, 30.98], [4.78, 3.69, 43.18], [6.47, 5.29, 42.26], [6.47, 3.69, 41.47], [4.78, 5.29, 40.54], [6.47, 3.69, 39.68], [6.47, 2.1, 38.82], [4.78, 3.69, 37.94], [6.47, 5.28, 37.06], [6.47, 3.69, 36.17], [4.78, 5.28, 35.28], [6.49, 3.68, 34.37], [6.48, 2.12, 33.49], [4.81, 3.65, 32.62], [6.43, 5.34, 31.69], [6.65, 3.7, 30.75], [1.39, 3.69, 43.18], [3.09, 5.29, 42.26], [3.08, 3.69, 41.47], [1.4, 5.29, 40.54], [3.09, 3.69, 39.68], [3.08, 2.1, 38.82], [1.4, 3.69, 37.94], [3.08, 5.28, 37.06], [3.09, 3.69, 36.17], [1.4, 5.28, 35.28], [3.11, 3.68, 34.37], [3.1, 2.12, 33.49], [1.43, 3.65, 32.62], [3.05, 5.34, 31.69], [3.27, 3.71, 30.75]], "largest_force_eV_per_A": 0.043}, "notes_on_the_results": {"warnings": ["Alone, the slab of BAs has states deep in its gap, as a face that isn't fully reconstructed does. Its bare levels, the dipole and the work may therefore be far from a real surface's, and so may the line-up where the crystals hardly bond."]}, "run_times": ["structure search with the learned potential PET-MAD and D3 (202 atoms): 493 s on 16 vCPUs (AMD EPYC).", "r²SCAN+rVV10 potentials and edges of a bulk crystal in our DFT code (2 atoms): 4 s on 16 vCPUs (AMD EPYC).", "HSE06 band edges of a bulk crystal in our DFT code (2 atoms): 8 s on 16 vCPUs (Intel Xeon).", "r²SCAN+rVV10 relaxation of a slab in our DFT code, 5 runs (90 to 202 atoms): 67 to 760 s each on 16 vCPUs (AMD EPYC).", "r²SCAN+rVV10 single point of a slab in our DFT code, 5 runs (90 to 202 atoms): 37 to 745 s each on 16 vCPUs (AMD EPYC, Intel Xeon)."]}